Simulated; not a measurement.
{"formula": "HfAg9", "space_group": "C2/m", "property": "plasma frequency and Fermi velocity", "method": {"name": "r²SCAN", "program": "The DFT code and BoltzTraP2 26.3.1", "known_error": "In our tests on 28 metals, its plasma frequencies missed the measured ones by 13% in the median and were mostly too high, most of all in the magnets Fe and FeSn, at 1.7 and 2.6 times the measured."}, "notes": ["BoltzTraP2 interpolated the bands from 2431 irreducible k-points. The sums over the Fermi surface are at 300 K, without spin–orbit coupling. The plasma frequency is Drude's, unscreened. All electrons are taken to have one mean free path λ, which isn't calculated. Correlations that make electrons heavier are left out."], "structure": {"cell": {"a": 9.256, "b": 4.045, "c": 9.377, "beta": 90.82}, "sites": [["Hf", "2a", 0, 0, 0], ["Ag", "2d", 0, 0.5, 0.5], ["Ag", "4i", 0.1002, 0, 0.3024], ["Ag", "4i", 0.2011, 0, 0.5997], ["Ag", "4i", 0.299, 0, 0.9003], ["Ag", "4i", 0.4024, 0, 0.2028]], "relaxed_in": "r²SCAN", "starting_structure": "a guess, made by putting other elements into another crystal's structure, and relaxing or resizing it with learned potentials"}, "values": {"plasma_frequency_eV": 4.52, "rms_fermi_velocity_1e5_m_per_s": 6.11, "resistivity_times_mean_free_path_1e-16_ohm_m2": 16.0, "lowest_plasma_frequency_eV": 3.95, "highest_plasma_frequency_eV": 4.87, "resistivity_times_mean_free_path_along_best_axis_1e-16_ohm_m2": 14.4, "resistivity_times_mean_free_path_along_worst_axis_1e-16_ohm_m2": 19.5}, "ground_state": {"method": "r²SCAN", "program": "dft", "energy_above_hull_meV_per_atom": 47, "magnetic_order": "none"}, "notes_on_the_results": {"notes": ["The plasma frequency is 4.87 eV at 2° from [10−1], 4.69 along b and 3.95 along [101], with a root mean square of 4.52. On their own k-mesh, these sums have 0.37 states per eV and atom at the Fermi level.", "The resistivity times λ is 14.4 × 10⁻¹⁶ Ω m² along b, 14.9 at 12° from [10−1] and 19.5 at 13° from [101], with a harmonic mean of 16.0."]}, "run_times": {"this_property": ["r²SCAN single point with band energies, 10 runs (10 atoms, 288 k-points): from 12 s (bands at 124 k-points) to 30 s (bands at 810 k-points) on 16 vCPUs, summing to 4.0 min.", "BoltzTraP2, band interpolation and Boltzmann transport, 4 runs (10 atoms, 5 bands): from 8 s (124 irreducible k-points) to 33 s (2,431 irreducible k-points) on 4 vCPUs (AMD EPYC), summing to 58 s.", "Together these used 67 vCPU-minutes."]}}